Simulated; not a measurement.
{"material": "R3m RbIO₃(11-20) on R3c BiAlO₃(11-20)", "family": "junctions of semiconductors and insulators", "design": {"substrate": "BiAlO3", "film": "RbIO3", "fit": 1}, "method": "One abrupt interface between two stoichiometric slabs in vacuum, at 0 K, with the film strained to the substrate. Indices are on the axes of each space group's standard setting. Each crystal was relaxed beforehand in r²SCAN+rVV10 in VASP. The learned potential PET-MAD ranked its faces and endings, and with D3 chose the arrangement, and but for magnetic metals and some other magnets set the film's thinning and inner displacements and each slab's far face, which DFT holds as they are. r²SCAN+rVV10 in our DFT code (PAW, 480 eV, dipole correction) relaxed up to 6 Å on each side of the interface, and the same atoms of each slab alone, for up to three pairs of endings. The values are those of the pair with the highest work of separation less the cost of its two cuts, which is the potential's less what the bare slabs gain in DFT. That pair's bare substrate is then looked up in a table, made once beforehand, of the slabs that this library's calculations relaxed for the same cut of that face. The lowest in the same cell and on the same k-mesh is taken, unless one on another mesh, or in a smaller cell that tiles this one, is clearly lower. Any with more paired anions is passed over. The table's slab is run as it stands, in this cell and on this k-mesh, and here it's 0.26 J/m² lower than the search's own. So the work of separation, the substrate's bare levels and the dipole are that slab's. The bare film is the search's own, and may not be its lowest. The field that carries the joined cell's band edges to the interface is still fitted with the search's own slab. Band edges are those of the unstrained bulk crystals in HSE06, plus any spin–orbit shift, lined up by the atoms' potentials in each slab's middle, and followed to the interface along any field there. The spin–orbit shifts of BiAlO₃ are HSE06's own, on that build. They're how far the whole zone's edges move, against the mean potential, when the coupling is turned on. The spin–orbit shifts of RbIO₃ are from r²SCAN in VASP.", "check_against_measurements": {"summary": "The valence offsets were compared with published measurements on 103 pairs, whatever face was measured, and the conduction offsets on 40, many of them derived from measured gaps. They were 0.91 and 0.93 eV off (root mean square). Half of the valence offsets were within 0.38 eV, but 19 missed by over 1 eV, and the worst by 3.9 eV. Sorted afterwards, those with a face that is said to be made neutral by a partly filled plane, or with a warning of a field, did no better than predicting no change, and those with a gap of over 6 eV were about 1.2 eV off. The work and the dipole are unchecked. About a fifth of the library was added after this comparison: most of its magnets, ordered alloys and semimetals, every crystal of over 24 atoms, and those with Pr, Nd or a noble gas.", "properties": {"valence offset": {"bar": "missed, with a mean error in a change of 0.92 eV, against a bar of 0.35 and 1.76 for predicting no change", "least_change_taken_as_resolved": "0.95 eV"}, "conduction offset": {"bar": "missed, with a mean error in a change of 0.70 eV, against a bar of 0.35 and 1.42 for predicting no change", "least_change_taken_as_resolved": "0.95 eV"}}}, "known_limit": "Our DFT code often warns that a k-mesh, which is shifted off Γ, lacks the crystal's symmetry. For 107 bulk crystals with that warning, the HSE06 gaps were within 0.1 eV of VASP's. Its effect on the slabs is untested.", "warnings": ["Nothing tests how far the two crystals would react in time, or whether this interface could be grown. Other faces, endings or oxygen contents can give very different values."], "caution": "Some of these results are doubtful; see the notes after them.", "substrate": {"formula": "BiAlO3", "space_group": "R3c", "lattice_lengths_A": [5.351, 5.351, 13.242], "face": "(11-20)", "cells_in_the_ending": 1, "outer_planes_before_relaxing": "O₂, Bi₂Al₂O at 1.4 Å, O at 1.6 Å, O₄ at 2.7 Å (the cut goes through a plane of O₄, and leaves it partly filled, with O₂)", "on_the_relaxed_bare_face": "each element's outermost atom lies at a depth of 0.0 Å for Bi, 0.3 Å for O and 1.4 Å for Al", "hse06_gap_eV": 3.56, "r2scan_rvv10_gap_without_spin_orbit_coupling_eV": 3.33, "spin_orbit_coupling_included": true, "bare_ionisation_energy_eV": 6.11, "bare_electron_affinity_eV": 2.55}, "film": {"formula": "RbIO3", "space_group": "R3m", "lattice_lengths_A": [6.315, 6.315, 7.751], "face": "(11-20)", "cells_in_the_ending": 1, "outer_planes_before_relaxing": "O, RbIO at 1.4 Å, O at 2.8 Å", "on_the_relaxed_bare_face": "each element's outermost atom lies at a depth of 0.0 Å for O, 1.1 Å for I and 1.2 Å for Rb", "note": "The lattice lengths are the unstrained crystal's, and the bare levels the strained film's.", "hse06_gap_eV": 3.59, "r2scan_rvv10_gap_without_spin_orbit_coupling_eV": 3.05, "spin_orbit_coupling_included": true, "bare_ionisation_energy_eV": 6.77, "bare_electron_affinity_eV": 3.18}, "fit": "3 cells of RbIO₃(11-20) on 2 of BiAlO₃(11-20), with [2-201] along [2-201], in 81.8 Å² and 230 atoms; the film is strained by −1.3% and −2.2% in the plane and +1.7% along its normal", "values": {"valence_offset_eV": -0.41, "conduction_offset_eV": -0.37, "work_of_separation_J_per_m2": 0.67, "shortest_distance_across_A": 1.93, "interface_dipole_eV": 0.26, "alignment": "staggered (type II), with the lower conduction edge in RbIO₃ and the higher valence edge in BiAlO₃"}, "standard_errors": {}, "definitions": {"valence_offset_eV": "The film's valence edge less the substrate's.", "conduction_offset_eV": "The film's conduction edge less the substrate's.", "work_of_separation_J_per_m2": "The energy to part the interface into two relaxed slabs, with the film still strained.", "shortest_distance_across_A": "The shortest distance between an atom of the substrate and one of the film.", "interface_dipole_eV": "How far joining raises the film's levels against the substrate's, from where a common vacuum level puts them."}, "search": ["the learned potential PET-MAD, with D3's dispersion, relaxed 48 placings of 3 pairs of endings, and has a work of separation of 0.98 J/m² for this one, against its own bare slabs", "BiAlO₃ ends, before relaxing and in one cell of its face, in O₂, Bi₂Al₂O at 1.4 Å, O at 1.6 Å, O₄ at 2.7 Å (the cut goes through a plane of O₄, and leaves it partly filled, with O₂)", "RbIO₃ ends, before relaxing and in one cell of its face, in O, RbIO at 1.4 Å, O at 2.8 Å"], "other_endings": ["with BiAlO₃ ending in O₂, Bi₂Al₂O at 1.4 Å, O at 1.7 Å, O₄ at 2.8 Å (the cut goes through a plane of O₄, and leaves it partly filled, with O₂), the search's own cells rank 0.23 J/m² behind in the same DFT, and that pair was taken no further", "with BiAlO₃ ending in O₂, Bi₂Al₂O at 1.2 Å, O at 1.5 Å, O₄ at 2.6 Å (the cut goes through a plane of O₄, and leaves it partly filled, with O₂), the search's own cells rank 0.30 J/m² behind in the same DFT, and that pair was taken no further"], "bonding": "shortest distance across 1.93 Å (O–Al, the film's atom first); contacts within 1.17 times their covalent radii and 0.7 Å of both atoms' shortest: O–Al 3.7 per nm² at 1.93–1.99 Å, I–O 2.4 per nm² at 2.34–2.36 Å, O–Bi 1.2 per nm² at 2.47 Å, Rb–O 3.7 per nm² at 2.62–3.22 Å, Rb–Bi 1.2 per nm² at 3.78 Å", "structure": {"cell_A": [[0.073, 7.593, 0.0], [-10.776, 0.0, 0.0], [0.0, 0.0, 51.2]], "symbols": "O O O Bi Bi Al Al O O O O O O Bi Bi Al Al O O O O O O Bi Bi Al Al O O O O O O Bi Bi Al Al O O O O O O Bi Bi Al Al O O O O O O Bi Bi Al Al O O O O O O Bi Bi Al Al O O O O O O Bi Bi Al Al O O O O O O Bi Bi Al Al O O O O O O Bi Bi Al Al O O O O O O Bi Bi Al Al O O O O O O Bi Bi Al Al O O O O O O Bi Bi Al Al O O O O O O Bi Bi Al Al O O O O Rb I O O O Rb I O O O Rb I O O O Rb I O O O Rb I O O O Rb I O O O Rb I O O O Rb I O O O Rb I O O O Rb I O O O Rb I O O O Rb I O O O Rb I O O O Rb I O O O Rb I O O O Rb I O O O Rb I O O O Rb I O O", "substrate_atoms": 140, "positions_from_the_learned_potential_A": [[-1.21, 2.32, 6.61], [-0.97, 5.78, 6.78], [-2.34, 0.22, 7.68], [-5.54, 0.1, 7.69], [-5.54, 3.9, 7.51], [-2.26, 5.96, 8.11], [-2.27, 2.04, 8.08], [-2.21, 4.07, 8.22], [-0.82, 1.87, 9.15], [-3.72, 6.19, 9.13], [-0.96, 6.3, 9.34], [-3.55, 2.04, 9.33], [-4.9, 4.06, 10.34], [-2.66, 3.9, 10.64], [-2.67, 0.14, 10.64], [-5.08, 2.13, 10.55], [-5.02, 5.93, 10.56], [-4.89, 0.27, 10.89], [-3.46, 5.84, 11.76], [-1.0, 2.37, 11.87], [-3.69, 2.36, 11.96], [-0.77, 5.86, 12.07], [-2.24, 0.26, 13.04], [-5.33, 0.04, 13.26], [-5.29, 3.84, 13.26], [-2.33, 5.91, 13.26], [-2.36, 2.12, 13.26], [-2.2, 4.06, 13.47], [-0.81, 2.07, 14.45], [-3.68, 6.17, 14.53], [-0.98, 6.17, 14.66], [-3.5, 2.07, 14.75], [-4.89, 4.06, 15.72], [-2.59, 3.84, 15.93], [-2.63, 0.04, 15.93], [-5.06, 2.12, 15.93], [-5.02, 5.91, 15.93], [-4.93, 0.26, 16.15], [-3.46, 5.86, 17.12], [-1.02, 2.37, 17.21], [-3.71, 2.37, 17.34], [-0.77, 5.86, 17.42], [-2.24, 0.26, 18.4], [-5.33, 0.04, 18.61], [-5.29, 3.84, 18.61], [-2.33, 5.91, 18.61], [-2.36, 2.12, 18.61], [-2.2, 4.06, 18.82], [-0.79, 2.06, 19.79], [-3.66, 6.15, 19.89], [-0.97, 6.17, 20.01], [-3.48, 2.05, 20.11], [-4.86, 4.04, 21.04], [-2.57, 3.88, 21.32], [-2.65, 0.06, 21.26], [-5.04, 2.11, 21.26], [-5.0, 5.92, 21.25], [-4.93, 0.26, 21.49], [-3.48, 5.83, 22.54], [-1.04, 2.46, 22.54], [-3.73, 2.4, 22.72], [-0.76, 5.76, 22.78], [-2.13, 0.23, 23.58], [-5.43, 0.16, 24.13], [-5.33, 3.9, 23.84], [-2.25, 5.9, 23.94], [-2.36, 2.1, 23.94], [-2.25, 4.05, 24.25], [-0.83, 1.88, 25.03], [-0.83, 6.3, 25.35], [-6.6, 2.32, 6.61], [-6.36, 5.78, 6.78], [-7.72, 0.22, 7.68], [-0.15, 0.1, 7.69], [-0.15, 3.9, 7.51], [-7.65, 5.96, 8.11], [-7.66, 2.04, 8.08], [-7.6, 4.07, 8.22], [-6.21, 1.87, 9.15], [-9.11, 6.19, 9.13], [-6.34, 6.3, 9.34], [-8.94, 2.04, 9.33], [-10.29, 4.06, 10.34], [-8.05, 3.9, 10.64], [-8.06, 0.14, 10.64], [-10.47, 2.13, 10.55], [-10.41, 5.93, 10.56], [-10.28, 0.27, 10.89], [-8.84, 5.84, 11.76], [-6.39, 2.37, 11.87], [-9.07, 2.36, 11.96], [-6.16, 5.86, 12.07], [-7.62, 0.26, 13.04], [-10.71, 0.04, 13.26], [-10.68, 3.84, 13.26], [-7.72, 5.91, 13.26], [-7.75, 2.12, 13.26], [-7.59, 4.06, 13.47], [-6.19, 2.07, 14.45], [-9.06, 6.17, 14.53], [-6.37, 6.17, 14.66], [-8.89, 2.07, 14.75], [-10.28, 4.06, 15.72], [-7.98, 3.84, 15.93], [-8.02, 0.04, 15.93], [-10.45, 2.12, 15.93], [-10.41, 5.91, 15.93], [-10.32, 0.26, 16.15], [-8.85, 5.86, 17.12], [-6.41, 2.37, 17.21], [-9.1, 2.37, 17.34], [-6.16, 5.86, 17.42], [-7.62, 0.26, 18.4], [-10.71, 0.04, 18.61], [-10.68, 3.84, 18.61], [-7.72, 5.91, 18.61], [-7.75, 2.12, 18.61], [-7.59, 4.06, 18.82], [-6.19, 2.06, 19.79], [-9.05, 6.17, 19.91], [-6.35, 6.17, 19.97], [-8.88, 2.05, 20.1], [-10.27, 4.06, 21.0], [-8.03, 3.9, 21.26], [-8.05, 0.1, 21.23], [-10.46, 2.16, 21.31], [-10.43, 5.9, 21.33], [-10.33, 0.28, 21.53], [-8.87, 5.84, 22.53], [-6.39, 2.45, 22.54], [-9.13, 2.42, 22.71], [-6.17, 5.69, 22.63], [-7.68, 0.27, 23.64], [-10.74, 0.12, 23.95], [-0.06, 3.79, 24.29], [-7.54, 5.9, 23.78], [-7.77, 2.15, 23.9], [-7.58, 4.09, 24.2], [-6.27, 2.04, 25.09], [-6.41, 6.19, 25.17], [-6.01, 4.3, 44.59], [-5.09, 1.84, 43.33], [-5.22, 5.51, 43.5], [-10.14, 1.77, 43.42], [-5.54, 4.69, 41.89], [-7.47, 2.11, 41.66], [-3.17, 4.42, 40.22], [-6.91, 3.11, 40.23], [-8.26, 4.37, 40.24], [-7.53, 2.07, 38.86], [-5.72, 4.61, 38.39], [-4.97, 1.86, 37.02], [-5.02, 5.58, 37.02], [-9.88, 1.88, 37.01], [-5.71, 4.6, 35.65], [-7.54, 2.08, 35.18], [-3.15, 4.39, 33.81], [-6.84, 3.05, 33.81], [-8.06, 4.41, 33.8], [-7.53, 2.07, 32.44], [-5.72, 4.61, 31.97], [-5.0, 1.89, 30.56], [-5.11, 5.62, 30.56], [-10.08, 1.88, 30.63], [-5.69, 4.6, 29.16], [-7.68, 2.24, 28.11], [-3.63, 3.91, 27.22], [-7.58, 3.3, 26.62], [-8.77, 4.64, 27.11], [-8.77, 2.26, 25.57], [-9.58, 6.83, 44.59], [-8.66, 4.37, 43.33], [-8.87, 0.45, 43.5], [-2.93, 4.3, 43.42], [-9.11, 7.22, 41.89], [-0.26, 4.64, 41.66], [-6.73, 6.95, 40.22], [-10.48, 5.65, 40.23], [-1.05, 6.9, 40.24], [-0.32, 4.6, 38.86], [-9.28, 7.14, 38.39], [-8.54, 4.39, 37.02], [-8.66, 0.52, 37.02], [-2.67, 4.41, 37.01], [-9.28, 7.13, 35.65], [-0.33, 4.61, 35.18], [-6.72, 6.92, 33.81], [-10.41, 5.58, 33.81], [-0.85, 6.94, 33.8], [-0.32, 4.6, 32.44], [-9.28, 7.14, 31.97], [-8.55, 4.43, 30.54], [-8.76, 0.61, 30.61], [-2.96, 4.36, 30.63], [-9.3, 7.2, 29.2], [-0.16, 4.7, 29.14], [-6.95, 7.04, 27.61], [-0.26, 5.5, 27.49], [-1.97, 6.21, 27.92], [-0.78, 3.97, 26.64], [-2.45, 1.77, 44.59], [-1.45, 6.9, 43.33], [-1.66, 2.98, 43.5], [-6.5, 6.83, 43.42], [-1.98, 2.15, 41.89], [-3.83, 7.17, 41.66], [-10.37, 1.89, 40.22], [-3.35, 0.58, 40.23], [-4.69, 1.84, 40.24], [-3.89, 7.13, 38.86], [-2.15, 2.08, 38.39], [-1.33, 6.92, 37.02], [-1.46, 3.05, 37.02], [-6.24, 6.94, 37.01], [-2.14, 2.07, 35.65], [-3.9, 7.14, 35.18], [-10.36, 1.86, 33.81], [-3.28, 0.52, 33.81], [-4.49, 1.88, 33.8], [-3.89, 7.13, 32.44], [-2.15, 2.08, 31.97], [-1.39, 6.94, 30.75], [-1.59, 3.13, 30.58], [-6.43, 6.9, 30.54], [-2.21, 2.1, 29.2], [-4.27, 0.27, 27.67], [-10.57, 1.7, 27.69], [-2.88, 0.2, 26.52], [-3.51, 1.63, 25.41], [-3.47, 6.41, 25.42]], "relaxed_positions_A": [[-1.21, 2.32, 6.61], [-0.97, 5.78, 6.78], [-2.34, 0.22, 7.68], [-5.54, 0.1, 7.69], [-5.54, 3.9, 7.51], [-2.26, 5.96, 8.11], [-2.27, 2.04, 8.08], [-2.21, 4.07, 8.22], [-0.82, 1.87, 9.15], [-3.72, 6.19, 9.13], [-0.96, 6.3, 9.34], [-3.55, 2.04, 9.33], [-4.9, 4.06, 10.34], [-2.66, 3.9, 10.64], [-2.67, 0.14, 10.64], [-5.08, 2.13, 10.55], [-5.02, 5.93, 10.56], [-4.89, 0.27, 10.89], [-3.46, 5.84, 11.76], [-1.0, 2.37, 11.87], [-3.69, 2.36, 11.96], [-0.77, 5.86, 12.07], [-2.24, 0.26, 13.04], [-5.33, 0.04, 13.26], [-5.29, 3.84, 13.26], [-2.33, 5.91, 13.26], [-2.36, 2.12, 13.26], [-2.2, 4.06, 13.47], [-0.81, 2.07, 14.45], [-3.68, 6.17, 14.53], [-0.98, 6.17, 14.66], [-3.5, 2.07, 14.75], [-4.89, 4.06, 15.72], [-2.59, 3.84, 15.93], [-2.63, 0.04, 15.93], [-5.06, 2.12, 15.93], [-5.02, 5.91, 15.93], [-4.93, 0.26, 16.15], [-3.46, 5.86, 17.12], [-1.02, 2.37, 17.21], [-3.71, 2.37, 17.34], [-0.77, 5.86, 17.42], [-2.24, 0.26, 18.4], [-5.33, 0.04, 18.61], [-5.29, 3.84, 18.61], [-2.33, 5.91, 18.61], [-2.36, 2.12, 18.61], [-2.2, 4.06, 18.82], [-0.78, 2.06, 19.79], [-3.66, 6.15, 19.9], [-0.96, 6.18, 20.01], [-3.47, 2.05, 20.12], [-4.85, 4.04, 21.05], [-2.57, 3.88, 21.32], [-2.65, 0.06, 21.27], [-5.04, 2.11, 21.27], [-5.01, 5.92, 21.26], [-4.93, 0.26, 21.49], [-3.5, 5.83, 22.57], [-1.04, 2.47, 22.55], [-3.73, 2.4, 22.74], [-0.78, 5.75, 22.78], [-2.12, 0.23, 23.59], [-5.44, 0.17, 24.15], [-5.32, 3.91, 23.83], [-2.25, 5.9, 23.96], [-2.36, 2.1, 23.95], [-2.26, 4.05, 24.28], [-0.83, 1.89, 25.04], [-0.82, 6.29, 25.35], [-6.6, 2.32, 6.61], [-6.36, 5.78, 6.78], [-7.72, 0.22, 7.68], [-0.15, 0.1, 7.69], [-0.15, 3.9, 7.51], [-7.65, 5.96, 8.11], [-7.66, 2.04, 8.08], [-7.6, 4.07, 8.22], [-6.21, 1.87, 9.15], [-9.11, 6.19, 9.13], [-6.34, 6.3, 9.34], [-8.94, 2.04, 9.33], [-10.29, 4.06, 10.34], [-8.05, 3.9, 10.64], [-8.06, 0.14, 10.64], [-10.47, 2.13, 10.55], [-10.41, 5.93, 10.56], [-10.28, 0.27, 10.89], [-8.84, 5.84, 11.76], [-6.39, 2.37, 11.87], [-9.07, 2.36, 11.96], [-6.16, 5.86, 12.07], [-7.62, 0.26, 13.04], [-10.71, 0.04, 13.26], [-10.68, 3.84, 13.26], [-7.72, 5.91, 13.26], [-7.75, 2.12, 13.26], [-7.59, 4.06, 13.47], [-6.19, 2.07, 14.45], [-9.06, 6.17, 14.53], [-6.37, 6.17, 14.66], [-8.89, 2.07, 14.75], [-10.28, 4.06, 15.72], [-7.98, 3.84, 15.93], [-8.02, 0.04, 15.93], [-10.45, 2.12, 15.93], [-10.41, 5.91, 15.93], [-10.32, 0.26, 16.15], [-8.85, 5.86, 17.12], [-6.41, 2.37, 17.21], [-9.1, 2.37, 17.34], [-6.16, 5.86, 17.42], [-7.62, 0.26, 18.4], [-10.71, 0.04, 18.61], [-10.68, 3.84, 18.61], [-7.72, 5.91, 18.61], [-7.75, 2.12, 18.61], [-7.59, 4.06, 18.82], [-6.18, 2.06, 19.79], [-9.04, 6.17, 19.92], [-6.34, 6.17, 19.98], [-8.87, 2.04, 20.12], [-10.26, 4.06, 21.0], [-8.03, 3.91, 21.27], [-8.06, 0.1, 21.23], [-10.47, 2.16, 21.33], [-10.44, 5.89, 21.34], [-10.33, 0.28, 21.55], [-8.88, 5.84, 22.55], [-6.39, 2.46, 22.55], [-9.13, 2.42, 22.73], [-6.18, 5.68, 22.63], [-7.68, 0.27, 23.65], [-10.73, 0.12, 23.96], [-0.06, 3.8, 24.31], [-7.55, 5.9, 23.79], [-7.77, 2.15, 23.91], [-7.58, 4.09, 24.22], [-6.28, 2.02, 25.11], [-6.4, 6.19, 25.18], [-5.97, 4.34, 44.59], [-5.04, 1.88, 43.33], [-5.18, 5.55, 43.5], [-10.09, 1.81, 43.42], [-5.5, 4.72, 41.89], [-7.42, 2.15, 41.66], [-3.12, 4.46, 40.22], [-6.86, 3.15, 40.23], [-8.21, 4.41, 40.24], [-7.48, 2.11, 38.86], [-5.67, 4.65, 38.38], [-4.93, 1.9, 37.02], [-4.97, 5.62, 37.02], [-9.83, 1.91, 37.01], [-5.66, 4.64, 35.65], [-7.49, 2.12, 35.18], [-3.11, 4.43, 33.81], [-6.79, 3.09, 33.81], [-8.01, 4.44, 33.8], [-7.48, 2.11, 32.44], [-5.67, 4.65, 31.97], [-4.98, 1.9, 30.5], [-5.08, 5.64, 30.56], [-10.04, 1.88, 30.64], [-5.67, 4.6, 29.19], [-7.69, 2.25, 28.09], [-3.6, 3.94, 27.2], [-7.57, 3.31, 26.61], [-8.76, 4.63, 27.09], [-8.77, 2.28, 25.58], [-9.53, 6.87, 44.59], [-8.61, 4.41, 43.33], [-8.82, 0.48, 43.5], [-2.88, 4.34, 43.42], [-9.06, 7.26, 41.89], [-0.21, 4.68, 41.66], [-6.69, 6.99, 40.22], [-10.43, 5.68, 40.23], [-1.0, 6.94, 40.24], [-0.27, 4.64, 38.86], [-9.23, 7.18, 38.38], [-8.49, 4.43, 37.02], [-8.62, 0.55, 37.02], [-2.62, 4.44, 37.01], [-9.23, 7.17, 35.65], [-0.28, 4.65, 35.18], [-6.67, 6.96, 33.81], [-10.36, 5.62, 33.81], [-0.8, 6.98, 33.8], [-0.27, 4.64, 32.44], [-9.23, 7.18, 31.97], [-8.53, 4.44, 30.49], [-8.74, 0.62, 30.6], [-2.93, 4.37, 30.65], [-9.29, 7.2, 29.23], [-0.15, 4.72, 29.13], [-6.93, 7.07, 27.59], [-0.26, 5.5, 27.48], [-1.94, 6.22, 27.93], [-0.77, 3.98, 26.66], [-2.4, 1.81, 44.59], [-1.4, 6.94, 43.33], [-1.61, 3.01, 43.5], [-6.45, 6.87, 43.42], [-1.93, 2.19, 41.89], [-3.78, 7.21, 41.66], [-10.33, 1.93, 40.22], [-3.3, 0.62, 40.23], [-4.64, 1.88, 40.24], [-3.84, 7.17, 38.86], [-2.1, 2.12, 38.38], [-1.28, 6.96, 37.02], [-1.41, 3.09, 37.02], [-6.19, 6.98, 37.01], [-2.09, 2.11, 35.65], [-3.85, 7.18, 35.18], [-10.31, 1.9, 33.81], [-3.23, 0.55, 33.81], [-4.44, 1.91, 33.8], [-3.84, 7.17, 32.44], [-2.1, 2.12, 31.97], [-1.36, 6.96, 30.73], [-1.56, 3.16, 30.58], [-6.39, 6.91, 30.55], [-2.2, 2.12, 29.22], [-4.25, 0.28, 27.67], [-10.56, 1.7, 27.68], [-2.87, 0.22, 26.53], [-3.51, 1.62, 25.42], [-3.45, 6.44, 25.45]], "largest_force_eV_per_A": 0.023}, "notes_on_the_results": {"warnings": ["BiAlO₃'s bare levels, and so the dipole, are those of its partly filled plane, and may be far from a real surface's. So may the line-up, where the crystals hardly bond.", "The joined cell has rearranged, moving an atom of O in RbIO₃ by 2.2 Å, and another search could end elsewhere.", "Alone, the slab of BiAlO₃ has rearranged, moving an atom of O by 2.3 Å. Its bare levels are that slab's, and the work is measured against it.", "The method joins the film to the table's slab again only where under 0.5 J/m² of work is left, so this joined cell is the search's own, and may not be the lowest. A lower one would have a higher work, and could have another line-up and dipole.", "The comparison with measurements had each search's own bare slabs and joined cell, so it doesn't test a work that is found this way.", "The comparison with measurements had no search of the whole zone, and took every spin–orbit shift from r²SCAN, so it doesn't test how the edges of BiAlO₃ are found here."]}, "run_times": ["structure search with the learned potential PET-MAD and D3 (230 atoms): 923 s on 16 vCPUs (Intel Xeon).", "r²SCAN+rVV10 potentials and edges of a bulk crystal in our DFT code, 2 runs (5 to 10 atoms): 5 s each on 16 vCPUs (AMD EPYC).", "HSE06 band edges of a bulk crystal in our DFT code, 2 runs (5 to 10 atoms): 7 to 10 s each on 16 vCPUs (AMD EPYC).", "r²SCAN+rVV10 relaxation of a slab in our DFT code, 7 runs (90 to 230 atoms): 144 to 578 s each on 16 vCPUs (AMD EPYC, Intel Xeon).", "r²SCAN+rVV10 single point of a slab in our DFT code, 7 runs (90 to 230 atoms): 55 to 468 s each on 16 vCPUs (AMD EPYC, Intel Xeon).", "r²SCAN+rVV10 single point of the table's slab in our DFT code (140 atoms): 182 s on 16 vCPUs (Intel Xeon).", "HSE06 band edges of BiAlO₃, at listed points and over the zone, in our DFT code (10 atoms): 27 s on 16 vCPUs (AMD EPYC).", "HSE06 band edges of BiAlO₃ over the zone, without and with spin–orbit coupling, each started from r²SCAN, in our DFT code (10 atoms): 549 s on 16 vCPUs (Intel Xeon).", "HSE06 band edges of RbIO₃, at listed points and over the zone, in our DFT code (5 atoms): 15 s on 16 vCPUs (Intel Xeon)."]}